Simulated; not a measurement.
{"property": "nucleation of a metal on a surface: a small cluster, flat against heaped", "metal": "Nb", "atoms": 4, "substrate": "Ru(0001), with a full layer of H in fcc hollows", "series": ["Nb clusters on Ru(0001), with a full layer of H in fcc hollows, by the number of atoms", "Clusters of 4 atoms on Ru(0001), with a full layer of H in fcc hollows, by the metal", "Clusters of 4 Nb atoms, by the substrate"], "slab": "The slab was cut from the bulk crystal, with 4 atomic layers. The lowest 2 are held at the bulk's places. Its cell has 80 atoms.", "method": "Plane-wave PAW DFT, with a dipole correction, a 3×3 k-mesh and 0.15 eV of Gaussian smearing, from which the energies are extrapolated to none. r²SCAN+rVV10 (cutoff 510 eV) chose the structures. RPBE (510 eV) and PBEsol (510 eV) relaxed those again wherever they give a value, with no wider search. All are on r²SCAN+rVV10's lattice. In the DFT code each final energy had a search for lower electronic states with collinear spins, which doesn't try every magnetic order. There is no spin–orbit, zero-point or thermal term, and no vibrations were calculated. The free atom is in each method's lowest state, which needn't be the real atom's.", "search": "The learned potentials PET-MAD-S v1.6.0 and PET-OMat-S v1.0.0 (with D3) and a third one relaxed 450 random, grown and altered starts, and any that split or came within 4.3 Å of its periodic image was dropped. r²SCAN+rVV10 at 450 eV on a 2×2 k-mesh shifted off Γ began to relax 11 of their low structures, and went on with 6, of which 5 had the full settings. A potential also chose some of the relaxations' steps, but every structure here ends on DFT's own forces (at most 0.06 eV/Å, or 0.08 in the other relaxed methods).", "definitions": "A cluster is heaped if an atom sits on top of others, or stands over 1.2 Å above one and clearly further from the slab, so an upright one counts. Any other is called flat, and can be tilted, puckered or even three-dimensional. Either may be a saddle. One under which a bond of the slab has parted counts apart, as reacted. Reactions, alloying and defects weren't searched for. But for their difference, the energies are of the lower of flat and heaped, and a positive binding is a gain.", "known_errors": "This method missed our own marks against measurements. In r²SCAN+rVV10, dimers' binding on metals had a median error of 47% (0.09 eV; always guessing the measured median gives 34%), too strong in 6 of 14, with the right sign in 10 of 11 changes over 0.1 eV. Lone atoms' binding, nearly all on metals, had a median error of 26% (0.53 eV; always guessing the measured median gives 15%), too strong in 21 of 26, with the right sign in 48 of 62 changes over 0.1 eV. Whether the flat cluster of six is the lower gave the observed wetting in 50 of 59 pairs, and wrongly said 'wets' in 9 and 'does not wet' in 0, while guessing that metals alone are wetted gets 50. No nitride, silica or passivated face was among these. A search of twice the effort from another seed, on 25 random pairs of this sort, ended over 0.1 eV lower for 8 of 129 structures and as much higher for 1 (by at most 1.2 eV, or 11% of that one's binding against free atoms). It found 6 forms that the first hadn't, and missed 3. With a denser mesh (and a metal one layer thicker) or a wider sheet, the binding per atom of 12 clusters of four against free atoms moved by at most 0.09 eV (2%). Heaped less flat moved by at most 0.11 eV (10% of its mean size), but for one case whose new search missed the lowest heap, by 2.0 eV.", "doubts": ["Some of these results are doubtful; see the notes after them."], "energies_eV": {"binding per atom, against lone adatoms": {"r²SCAN+rVV10": 0.1, "RPBE": 0.22, "PBEsol": 0.07}, "binding of the last atom, against a lone adatom": {"r²SCAN+rVV10": 0.5, "RPBE": 0.71, "PBEsol": 0.26}, "energy per atom over the bulk metal": {"r²SCAN+rVV10": 1.45, "RPBE": 1.41, "PBEsol": 1.54}, "binding per atom, against free atoms": {"r²SCAN+rVV10": 5.31, "RPBE": 4.98, "PBEsol": 6.16}, "binding against two clusters, of 2 and 2 atoms": {"r²SCAN+rVV10": 1.31, "RPBE": 1.62, "PBEsol": 1.09}}, "agreement_on_the_sign": {"binding per atom, against lone adatoms": "all 3 methods agree"}, "forms_not_found": {"flat": "Of the flat structures that r²SCAN+rVV10 followed, 2 reacted with the surface."}, "reacted_over_the_lowest_intact_in_r²SCAN+rVV10_eV": -4.77, "structures_in_r²SCAN+rVV10": {"surface_cell_ang": [[10.79, 0.0], [-5.39, 9.34]], "heaped": {"shape": "three-dimensional", "raised_atoms": 1, "distances_between_neighbours_ang": [2.51, 2.51, 2.51, 3.12, 3.12, 3.12], "each_atom's_nearest_in_the_slab_ang": ["H 2.04, H 2.20, H 2.20, Ru 2.51, Ru 2.64, Ru 2.64", "H 2.04, H 2.20, H 2.20, Ru 2.51, Ru 2.64, Ru 2.64", "H 2.04, H 2.20, H 2.20, Ru 2.51, Ru 2.64, Ru 2.64", "H 2.69"], "heights_over_the_clean_slab's_highest_atom_but_H_ang": [2.01, 2.01, 2.01, 3.76], "largest_move_of_a_slab_atom_but_H_ang": 0.17, "bader_charge_e": 2.56, "atoms'_Hirshfeld_moments_muB": [0.0, 0.0, 0.0, 0.6], "moment_of_the_cell_muB": 1.1, "work_function_eV": 3.65, "binding_within_the_cluster_lifted_off_and_frozen_eV": 9.82, "binding_of_that_frozen_cluster_to_the_slab_eV": 11.43, "distance_to_its_periodic_image_ang": 7.7, "atoms_from_its_middle_ang": ["Nb -1.56 -0.90 -0.44", "Nb 0.00 1.80 -0.44", "Nb 1.56 -0.90 -0.44", "Nb 0.00 0.00 1.31"], "nearest_slab_atoms_ang": ["H 0.00 0.00 -1.38", "H -3.34 0.35 -0.76", "H 1.38 -3.07 -0.76", "H -1.97 2.73 -0.76", "H -1.37 -3.07 -0.76", "H 3.35 0.34 -0.76", "H 1.97 2.73 -0.77", "Ru -2.72 -1.57 -2.55", "Ru 2.73 -1.57 -2.55", "Ru 0.00 3.15 -2.55", "Ru 0.00 -1.58 -2.46", "Ru -1.36 0.79 -2.46", "Ru 1.37 0.79 -2.45", "H -4.03 -2.33 -1.42", "H 4.03 -2.33 -1.42", "H 0.00 4.65 -1.42"]}, "reacted": {"shape": "planar", "distances_between_neighbours_ang": [2.67, 2.81, 2.89, 2.93, 2.94], "each_atom's_nearest_in_the_slab_ang": ["H 1.95, H 1.95, Ru 2.39", "H 1.92, H 1.94, H 2.07, Ru 2.33, Ru 2.64", "H 1.92, H 1.92, Ru 2.48, Ru 2.83, Ru 2.84", "H 1.93, H 1.94, H 2.08, Ru 2.41, Ru 2.75"], "heights_over_the_clean_slab's_highest_atom_but_H_ang": [2.12, 2.1, 2.19, 2.18], "slab_bonds_parted": {"H–Ru": 14}, "largest_move_of_a_slab_atom_but_H_ang": 0.13, "bader_charge_e": 4.85, "atoms'_Hirshfeld_moments_muB": [0.0, 0.0, 0.0, 0.0], "moment_of_the_cell_muB": 0.0, "work_function_eV": 4.13, "distance_to_its_periodic_image_ang": 6.0, "atoms_from_its_middle_ang": ["Nb 1.19 -0.77 -0.03", "Nb 1.28 2.11 -0.05", "Nb -1.32 0.73 0.04", "Nb -1.14 -2.07 0.03"], "nearest_slab_atoms_ang": ["H -1.83 -0.69 1.22", "H -0.27 1.93 1.12", "H 1.93 0.67 1.05", "H 0.42 -2.12 1.16", "H 1.56 4.12 -0.47", "H -2.98 -2.52 -0.82", "H -0.81 -4.06 -0.99", "H 3.21 2.73 -1.04", "Ru 0.53 1.21 -2.06", "H -3.42 0.45 -1.03", "Ru 1.93 -1.10 -2.28", "Ru -0.76 -1.02 -2.11", "H -2.10 2.76 -1.08", "Ru -2.15 1.27 -2.23", "H 3.23 -1.84 -1.09", "Ru 1.88 3.68 -2.08", "Ru -2.16 -3.40 -2.14", "Ru 3.23 1.24 -2.07", "Ru 0.56 -3.37 -2.06", "Ru -0.78 3.58 -2.10", "Ru -3.46 -1.08 -2.03"]}}, "lone_adatom": {"binding_against_the_free_atom_eV": {"r²SCAN+rVV10": 5.22, "RPBE": 4.75, "PBEsol": 6.1}, "in_r²SCAN+rVV10": {"each_atom's_nearest_in_the_slab_ang": ["H 2.06, H 2.06, H 2.12, Ru 2.24, Ru 2.50, Ru 2.50"], "heights_over_the_clean_slab's_highest_atom_but_H_ang": [1.8], "largest_move_of_a_slab_atom_but_H_ang": 0.12, "bader_charge_e": 1.13, "atoms'_Hirshfeld_moments_muB": [0.0], "moment_of_the_cell_muB": 0.0, "work_function_eV": 4.01}}, "free_atom's_unpaired_electrons": {"r²SCAN+rVV10": 5.0, "RPBE": 5.0, "PBEsol": 5.0}, "bulk_metal_cohesive_energy_eV": {"r²SCAN+rVV10": 6.76, "RPBE": 6.39, "PBEsol": 7.7}, "clean_slab_in_r²SCAN+rVV10": {"work_function_eV": 5.06}, "other_runs": "Those of the lone adatom, the clean slab and the other references are in this pair's record of two atoms, and each smaller cluster's in its own.", "notes_on_the_results": {"doubts": ["With 4 Nb a learned potential gave a lower structure that came too near its periodic image, such as an endless chain, so a larger cell may hold a lower and longer shape.", "With 1, 2, 3 and 4 Nb a reacted structure lies lower in r²SCAN+rVV10, so the intact ones that the energies use are only metastable.", "The program questioned the state or energy of the free atom in PBEsol (fractionally_occupied_shell)."]}, "run_times": ["relaxations with a learned potential, and not DFT, 4 runs (84 atoms): 1 to 30 s each on one shared H100.", "search for a cluster's structures on the learned potential PET-MAD-S v1.6.0 (84 atoms): 801 s on 8 vCPUs (AMD EPYC).", "search for a cluster's structures on the learned potential PET-OMat-S v1.0.0 (84 atoms): 415 s on 8 vCPUs (AMD EPYC).", "r²SCAN+rVV10 points of a first look at a cluster, in the DFT code, 5 runs (84 atoms): 10 to 12 s each on one H100.", "r²SCAN+rVV10 points of a first look at a cluster (first steps chosen on PET-MAD-S v1.6.0, corrected to them), in the DFT code, 3 runs (84 atoms): 20 s each on one H100.", "r²SCAN+rVV10 points of a first look at a cluster (first steps chosen on PET-OMat-S v1.0.0, corrected to them), in the DFT code, 3 runs (84 atoms): 16 to 17 s each on one H100.", "r²SCAN+rVV10 points that relax a cluster (first steps chosen on PET-MAD-S v1.6.0, corrected to them), in the DFT code (84 atoms): 21 s on one H100.", "r²SCAN+rVV10 points that relax a cluster (first steps chosen on PET-OMat-S v1.0.0, corrected to them), in the DFT code (84 atoms): 26 s on one H100.", "r²SCAN+rVV10 points that relax a cluster, with the search for lower states (first steps chosen on PET-MAD-S v1.6.0, corrected to them), in the DFT code (84 atoms): 235 s on one H100.", "r²SCAN+rVV10 points that relax a cluster, with the search for lower states, in the DFT code, 8 runs (84 atoms): 36 to 247 s each on one H100.", "RPBE points that relax a cluster, with the search for lower states, in the DFT code (84 atoms): 39 s on one H100.", "PBEsol points that relax a cluster, with the search for lower states, in the DFT code (84 atoms): 41 s on one H100.", "r²SCAN+rVV10 single points of a cluster lifted off its slab, with the search for lower states, in the DFT code (4 atoms): 18 s on one H100."]}